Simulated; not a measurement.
{"series": "Single impacts of O on amorphous SiO₂ with 1.4 free OH per nm², along the normal, aimed at a point 0.1 Å from the highest Si atom", "what_changes": "the impact's energy", "about": "These values are gathered from the members' own records, and the series may have further members that aren't given here. A pair of members is compared in the methods that have both. The methods disagree on it if two put it in opposite orders, each by more than any stated margin, and it's otherwise too close to tell if one is within that margin. Signs are counted likewise. A percentage is null where the mean size is within the margin. Agreement between methods doesn't show that they're right.", "quantities": [{"quantity": "the projectile's greatest depth beneath the host's highest atom, in Å", "methods_and_checks": ["Each value is from one trajectory of a neutral atom into a slab at rest, by Born–Oppenheimer dynamics in VASP in the functional that is named. It hasn't been checked against measurements."], "members": [{"member": "5 eV", "note": "Its own record lists a doubt.", "r²SCAN": -0.46}, {"member": "25 eV", "note": "Its own record lists a doubt.", "r²SCAN": -0.05, "PBEsol": -0.13, "RPBE": -0.17}]}, {"quantity": "the greatest kinetic energy of any of the slab's atoms, in eV", "methods_and_checks": ["Each value is from one trajectory of a neutral atom into a slab at rest, by Born–Oppenheimer dynamics in VASP in the functional that is named. It hasn't been checked against measurements."], "members": [{"member": "5 eV", "note": "Its own record lists a doubt.", "r²SCAN": 1.28}, {"member": "25 eV", "note": "Its own record lists a doubt.", "r²SCAN": 13.78, "PBEsol": 14.3, "RPBE": 13.65}]}, {"quantity": "the potential energy at the step with the greatest force on the projectile, in eV", "methods_and_checks": ["Single points in VASP on structures from one r²SCAN trajectory for each member, counted from the slab at rest and the projectile far away. All the methods share those structures, and what an impact leaves is partly chance, so their agreement doesn't make a jump between members a trend. No such energy has been checked against a measurement."], "members": [{"member": "5 eV", "note": "Its own record lists a doubt.", "r²SCAN": 2.55, "r²SCAN+rVV10": 2.48, "PBEsol": 1.94, "RPBE": 2.8}, {"member": "25 eV", "note": "Its own record lists a doubt.", "r²SCAN": 16.77, "r²SCAN+rVV10": 16.7, "PBEsol": 15.86, "RPBE": 17.34}], "agreement": {"margin": 0.2, "all methods": {"on_each_member's_sign": {"agree": 2, "disagree": 0}, "on_each_pair's_order": {"agree": 1, "disagree": 0}}, "r²SCAN+rVV10 against r²SCAN": {"on_each_member's_sign": {"agree": 2, "disagree": 0}, "on_each_pair's_order": {"agree": 1, "disagree": 0}, "mean_difference": -0.07, "mean_absolute_difference_as_percent_of_the_mean_size": 0.7, "mean_absolute_difference_in_changes_between_members_as_percent_of_their_mean_size": 0.0}, "PBEsol against r²SCAN": {"on_each_member's_sign": {"agree": 2, "disagree": 0}, "on_each_pair's_order": {"agree": 1, "disagree": 0}, "mean_difference": -0.76, "mean_absolute_difference_as_percent_of_the_mean_size": 7.9, "mean_absolute_difference_in_changes_between_members_as_percent_of_their_mean_size": 2.1}, "RPBE against r²SCAN": {"on_each_member's_sign": {"agree": 2, "disagree": 0}, "on_each_pair's_order": {"agree": 1, "disagree": 0}, "mean_difference": 0.41, "mean_absolute_difference_as_percent_of_the_mean_size": 4.2, "mean_absolute_difference_in_changes_between_members_as_percent_of_their_mean_size": 2.3}}}]}